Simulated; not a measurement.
{"series": "Adsorption of NHx on Ru(0001), with a full layer of H in fcc hollows, beyond DFT", "what_changes": "the number of H", "about": "These values are gathered from the members' own records, and the series may have further members that aren't given here. A pair of members is compared in the methods that have both. The methods disagree on it if two put it in opposite orders, each by more than any stated margin, and it's otherwise too close to tell if one is within that margin. Signs are counted likewise. A percentage is null where the mean size is within the margin. Agreement between methods doesn't show that they're right.", "quantities": [{"quantity": "adsorption energy, in eV", "methods_and_checks": ["Plane-wave PAW DFT, with one adsorbate in a periodic slab's cell. A learned potential proposed the poses, r²SCAN+rVV10 relaxed the best, and the other functionals took its lowest structure, which they relaxed again on metals and left as it was elsewhere, so another form may be lower in them. Each value is for the lowest structure found in which the adsorbate stays whole, counted from the clean slab and the free adsorbate, and is negative for binding. A member that reacted in every start, or in effect in its lowest structure, is missing. Reactions weren't searched for and no barrier was calculated, so a member with no remark on a lower product may be only metastable too. Members can also differ in their cell, as each one's coverage shows, and unlike surfaces in their slab's thickness and in how fully they're ended. The methods beyond DFT are single points on r²SCAN+rVV10's structures. The RPA takes the whole slab and PBEsol's orbitals, and rSE adds renormalised single excitations. A CCSD(T)-corrected value is RPA+rSE's on the slab, or failing that r²SCAN+rVV10's, plus CCSD(T)'s difference from it on a capped cluster."], "members": [{"member": "N", "note": "1.0 per nm²; N bonded to the surface's Ru at 1.95 Å; the search also met a lower product of a reaction, at -5.39 eV in r²SCAN+rVV10; in r²SCAN+rVV10 its class is unchecked against measurements; in RPA its class is unchecked against measurements", "RPA": -3.73, "r²SCAN+rVV10": -4.06, "rev-vdW-DF2": -4.45, "vdW-DF2": -4.02, "RPBE": -3.99}, {"member": "NH2", "note": "1.0 per nm²; N bonded to the surface's Ru at 2.09 Å; the search also met a lower product of a reaction, at -2.66 eV in r²SCAN+rVV10; in r²SCAN+rVV10 its class is unchecked against measurements; in RPA its class is unchecked against measurements", "RPA": -1.83, "r²SCAN+rVV10": -2.07, "rev-vdW-DF2": -2.18, "vdW-DF2": -1.7, "RPBE": -1.54}, {"member": "NH3", "note": "1.0 per nm²; N bonded to the surface's Ru at 2.35 Å; in r²SCAN+rVV10 its class is unchecked against measurements; in RPA its class is unchecked against measurements", "RPA": -0.2, "r²SCAN+rVV10": -0.4, "rev-vdW-DF2": -0.33, "vdW-DF2": -0.21, "RPBE": -0.02}], "agreement": {"margin": 0.05, "all methods": {"on_each_member's_sign": {"agree": 2, "disagree": 0, "too_close_to_tell": 1}, "on_each_pair's_order": {"agree": 3, "disagree": 0}}, "r²SCAN+rVV10 against RPA": {"on_each_member's_sign": {"agree": 3, "disagree": 0}, "on_each_pair's_order": {"agree": 3, "disagree": 0}, "mean_difference": -0.257, "mean_absolute_difference_as_percent_of_the_mean_size": 13.4, "mean_absolute_difference_in_changes_between_members_as_percent_of_their_mean_size": 3.7}, "rev-vdW-DF2 against RPA": {"on_each_member's_sign": {"agree": 3, "disagree": 0}, "on_each_pair's_order": {"agree": 3, "disagree": 0}, "mean_difference": -0.4, "mean_absolute_difference_as_percent_of_the_mean_size": 20.8, "mean_absolute_difference_in_changes_between_members_as_percent_of_their_mean_size": 16.7}, "vdW-DF2 against RPA": {"on_each_member's_sign": {"agree": 3, "disagree": 0}, "on_each_pair's_order": {"agree": 3, "disagree": 0}, "mean_difference": -0.0567, "mean_absolute_difference_as_percent_of_the_mean_size": 7.5, "mean_absolute_difference_in_changes_between_members_as_percent_of_their_mean_size": 11.9}, "RPBE against RPA": {"on_each_member's_sign": {"agree": 2, "disagree": 0, "too_close_to_tell": 1}, "on_each_pair's_order": {"agree": 3, "disagree": 0}, "mean_difference": 0.07, "mean_absolute_difference_as_percent_of_the_mean_size": 12.7, "mean_absolute_difference_in_changes_between_members_as_percent_of_their_mean_size": 15.6}}}]}